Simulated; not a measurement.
{"material": "Ibam SiSe₂(110) on R-3m RbLuS₂(0001)", "family": "junctions of semiconductors and insulators", "design": {"substrate": "RbLuS2", "film": "SiSe2", "fit": 1}, "method": "One abrupt interface between two stoichiometric slabs in vacuum, at 0 K, with the film strained to the substrate. Indices are on the axes of each space group's standard setting. Each crystal was relaxed beforehand in r²SCAN+rVV10 in VASP. The learned potential PET-MAD ranked its faces and endings, and with D3 chose the arrangement, and but for magnetic metals and some other magnets set the film's thinning and inner displacements and each slab's far face, which DFT holds as they are. r²SCAN+rVV10 in our DFT code (PAW, 480 eV, dipole correction) relaxed up to 6 Å on each side of the interface, and the same atoms of each slab alone, for up to three pairs of endings. The values are those of the pair with the highest work of separation less the cost of its two cuts, which is the potential's less what the bare slabs gain in DFT. Band edges are those of the unstrained bulk crystals in HSE06, plus any spin–orbit shift from r²SCAN in VASP, lined up by the atoms' potentials in each slab's middle, and followed to the interface along any field there.", "check_against_measurements": {"summary": "The valence offsets were compared with published measurements on 103 pairs, whatever face was measured, and the conduction offsets on 40, many of them derived from measured gaps. They were 0.91 and 0.93 eV off (root mean square). Half of the valence offsets were within 0.38 eV, but 19 missed by over 1 eV, and the worst by 3.9 eV. Sorted afterwards, those with a face that is said to be made neutral by a partly filled plane, or with a warning of a field, did no better than predicting no change, and those with a gap of over 6 eV were about 1.2 eV off. The work and the dipole are unchecked. About a fifth of the library was added after this comparison: most of its magnets, ordered alloys and semimetals, every crystal of over 24 atoms, and those with Pr, Nd or a noble gas.", "properties": {"valence offset": {"bar": "missed, with a mean error in a change of 0.92 eV, against a bar of 0.35 and 1.76 for predicting no change", "least_change_taken_as_resolved": "0.95 eV"}, "conduction offset": {"bar": "missed, with a mean error in a change of 0.70 eV, against a bar of 0.35 and 1.42 for predicting no change", "least_change_taken_as_resolved": "0.95 eV"}}}, "known_limit": "Where our DFT code holds a lanthanide's 4f shell in the core, it uses pslibrary's PAW files with an added f projector. That projector was set by agreement with VASP, so a repeat in VASP isn't wholly independent. Our DFT code often warns that a k-mesh, which is shifted off Γ, lacks the crystal's symmetry. For 107 bulk crystals with that warning, the HSE06 gaps were within 0.1 eV of VASP's. Its effect on the slabs is untested.", "warnings": ["The 4f electrons of Lu are held in the core, as for a trivalent atom, by pslibrary's PAW files with an added f projector that was set by agreement with VASP.", "Nothing tests how far the two crystals would react in time, or whether this interface could be grown. Other faces, endings or oxygen contents can give very different values."], "caution": "Some of these results are doubtful; see the notes after them.", "substrate": {"formula": "RbLuS2", "space_group": "R-3m", "lattice_lengths_A": [3.949, 3.949, 22.801], "face": "(0001)", "cells_in_the_ending": 2, "outer_planes_before_relaxing": "Rb, S₂ at 2.4 Å", "on_the_relaxed_bare_face": "each element's outermost atom lies at a depth of 0.0 Å for Rb, 2.1 Å for S and 3.5 Å for Lu", "hse06_gap_eV": 3.23, "r2scan_rvv10_gap_without_spin_orbit_coupling_eV": 2.69, "spin_orbit_coupling_included": true, "bare_ionisation_energy_eV": 1.8, "bare_electron_affinity_eV": -1.43}, "film": {"formula": "SiSe2", "space_group": "Ibam", "lattice_lengths_A": [6.008, 9.642, 5.851], "face": "(110)", "cells_in_the_ending": 1, "outer_planes_before_relaxing": "Se, Se at 1.3 Å, Si₂ at 1.7 Å, Se at 2.2 Å", "on_the_relaxed_bare_face": "each element's outermost atom lies at a depth of 0.0 Å for Se and 1.7 Å for Si", "note": "The lattice lengths are the unstrained crystal's, and the bare levels the strained film's.", "hse06_gap_eV": 2.66, "r2scan_rvv10_gap_without_spin_orbit_coupling_eV": 2.04, "spin_orbit_coupling_included": true, "bare_ionisation_energy_eV": 6.14, "bare_electron_affinity_eV": 3.49}, "fit": "5 cells of SiSe₂(110) on 12 of RbLuS₂(0001), with [1-13] along [1-540], in 162.0 Å² and 264 atoms; the film is strained by +1.2% and −3.6% in the plane and +0.6% along its normal", "values": {"valence_offset_eV": -2.18, "conduction_offset_eV": -2.76, "work_of_separation_J_per_m2": 0.25, "shortest_distance_across_A": 3.32, "interface_dipole_eV": 2.16, "alignment": "staggered (type II), with the lower conduction edge in SiSe₂ and the higher valence edge in RbLuS₂"}, "standard_errors": {"valence_offset_eV": 0.2, "conduction_offset_eV": 0.2, "interface_dipole_eV": 0.2}, "definitions": {"valence_offset_eV": "The film's valence edge less the substrate's.", "conduction_offset_eV": "The film's conduction edge less the substrate's.", "work_of_separation_J_per_m2": "The energy to part the interface into two relaxed slabs, with the film still strained.", "shortest_distance_across_A": "The shortest distance between an atom of the substrate and one of the film.", "interface_dipole_eV": "How far joining raises the film's levels against the substrate's, from where a common vacuum level puts them.", "standard_errors": "Rough allowances for tied endings, a field in a slab, charge in r²SCAN's bands or a semimetal's gap on the k-mesh. They aren't statistical, and leave out the method's own error."}, "search": ["the learned potential PET-MAD, with D3's dispersion, relaxed 32 placings, and has a work of separation of 0.53 J/m² for this one", "RbLuS₂(0001) is made neutral by a partly filled outer plane, and ends, before relaxing and in 2 cells of its face, in Rb, S₂ at 2.4 Å", "SiSe₂ ends, before relaxing and in one cell of its face, in Se, Se at 1.3 Å, Si₂ at 1.7 Å, Se at 2.2 Å"], "other_endings": [], "bonding": "shortest distance across 3.32 Å (Se–Rb, the film's atom first); contacts within 1.17 times their covalent radii and 0.7 Å of both atoms' shortest: Se–Rb 9.9 per nm² at 3.32–3.97 Å, Si–Rb 0.6 per nm² at 3.79 Å", "structure": {"cell_A": [[-9.871, 3.42, 0.0], [-7.897, -13.678, 0.0], [0.0, 0.0, 56.0]], "symbols": "Rb S S Lu Lu S S Rb Rb S S Lu Lu S S Rb Rb S S Lu Lu S S Rb Rb S S Lu Lu S S Rb Rb S S Lu Lu S S Rb Rb S S Lu Lu S S Rb Rb S S Lu Lu S S Rb Rb S S Lu Lu S S Rb Rb S S Lu Lu S S Rb Rb S S Lu Lu S S Rb Rb S S Lu Lu S S Rb Rb S S Lu Lu S S Rb Rb S S Lu Lu S S Rb Rb S S Lu Lu S S Rb Rb S S Lu Lu S S Rb Rb S S Lu Lu S S Rb Rb S S Lu Lu S S Rb Rb S S Lu Lu S S Rb Se Se Si Si Se Se Se Se Si Si Se Se Se Se Si Si Se Se Se Se Si Si Se Se Se Se Si Si Se Se Se Se Si Si Se Se Se Se Si Si Se Se Se Se Si Si Se Se Se Se Si Si Se Se Se Se Si Si Se Se Se Se Si Si Se Se Se Se Si Si Se Se Se Se Si Si Se Se Se Se Si Si Se Se Se Se Si Si Se Se Se Se Si Si Se Se Se Se Si Si Se Se Se Se Si Si Se Se Se Se Si Si Se Se Se Se Si Si Se Se", "substrate_atoms": 144, "positions_from_the_learned_potential_A": [[-7.92, -6.85, 6.5], [-9.88, -7.98, 8.58], [-7.9, -4.56, 8.57], [-5.92, -5.69, 10.01], [-9.9, -5.71, 10.04], [-7.89, -6.84, 11.48], [-5.93, -3.42, 11.48], [-7.9, -4.56, 13.8], [-9.87, -7.98, 13.8], [-9.87, -5.7, 16.16], [-5.92, -5.7, 16.16], [-11.85, -6.84, 17.6], [-7.9, -6.84, 17.6], [-7.9, -4.56, 19.04], [-9.87, -7.98, 19.04], [-5.92, -5.7, 21.4], [-9.87, -5.7, 21.4], [-7.91, -6.84, 23.69], [-11.83, -6.84, 23.68], [-9.89, -8.01, 25.22], [-7.9, -4.55, 25.14], [-5.92, -5.67, 26.58], [-9.88, -5.66, 26.58], [-7.95, -6.82, 28.76], [-13.84, -10.27, 6.5], [-7.91, 2.28, 8.58], [-13.82, -7.98, 8.57], [-11.84, -9.11, 10.01], [-15.82, -9.13, 10.04], [-13.82, -10.25, 11.48], [-11.86, -6.84, 11.48], [-13.82, -7.98, 13.8], [-7.9, 2.28, 13.8], [-15.79, -9.12, 16.16], [-11.85, -9.12, 16.16], [-17.77, -10.26, 17.6], [-13.82, -10.26, 17.6], [-13.82, -7.98, 19.04], [-7.9, 2.28, 19.04], [-11.85, -9.12, 21.4], [-15.79, -9.12, 21.4], [-13.81, -10.26, 23.64], [-7.91, -13.66, 23.64], [-7.91, 2.27, 25.06], [-13.79, -8.0, 25.17], [-11.86, -9.11, 26.6], [-15.79, -9.19, 26.56], [-8.22, 2.01, 28.78], [-3.97, -0.01, 6.5], [-5.93, -1.14, 8.58], [-11.85, -11.4, 8.57], [-9.86, -12.53, 10.01], [-5.95, 1.13, 10.04], [-3.95, 0.0, 11.48], [-9.88, -10.26, 11.48], [-11.85, -11.4, 13.8], [-5.92, -1.14, 13.8], [-5.92, 1.14, 16.16], [-9.87, -12.54, 16.16], [-7.9, 0.0, 17.6], [-3.95, 0.0, 17.6], [-11.85, -11.4, 19.04], [-5.92, -1.14, 19.04], [-9.87, -12.54, 21.4], [-5.92, 1.14, 21.4], [-3.97, 0.01, 23.68], [-7.89, -0.01, 23.62], [-5.93, -1.13, 25.17], [-11.84, -11.36, 25.2], [-9.85, -12.53, 26.57], [-5.97, 1.16, 26.56], [-3.92, 0.21, 28.76], [-9.89, -3.43, 6.5], [-11.86, -4.56, 8.58], [-9.87, -1.14, 8.57], [-7.89, -2.28, 10.01], [-11.87, -2.29, 10.04], [-9.87, -3.42, 11.48], [-7.91, -0.0, 11.48], [-9.87, -1.14, 13.8], [-11.85, -4.56, 13.8], [-11.85, -2.28, 16.16], [-7.9, -2.28, 16.16], [-13.82, -3.42, 17.6], [-9.87, -3.42, 17.6], [-9.87, -1.14, 19.04], [-11.85, -4.56, 19.04], [-7.9, -2.28, 21.4], [-11.85, -2.28, 21.4], [-9.88, -3.43, 23.65], [-3.96, -6.84, 23.65], [-11.87, -4.57, 25.15], [-9.88, -1.14, 25.11], [-7.89, -2.26, 26.53], [-11.88, -2.25, 26.53], [-9.87, -3.23, 28.66], [-5.94, -10.27, 6.5], [-7.91, -11.4, 8.58], [-5.92, -7.98, 8.57], [-13.81, -5.69, 10.01], [-7.92, -9.13, 10.04], [-15.79, -6.84, 11.48], [-3.96, -6.84, 11.48], [-5.92, -7.98, 13.8], [-7.9, -11.4, 13.8], [-7.9, -9.12, 16.16], [-13.82, -5.7, 16.16], [-9.87, -10.26, 17.6], [-5.92, -10.26, 17.6], [-5.92, -7.98, 19.04], [-7.9, -11.4, 19.04], [-13.82, -5.7, 21.4], [-7.9, -9.12, 21.4], [-15.8, -6.85, 23.68], [-9.86, -10.25, 23.69], [-7.9, -11.4, 25.2], [-5.92, -8.0, 25.17], [-13.81, -5.68, 26.56], [-7.85, -9.13, 26.62], [-15.03, -7.29, 28.91], [-2.0, -3.43, 6.5], [-3.96, -4.56, 8.58], [-1.98, -1.14, 8.57], [-9.86, 1.14, 10.01], [-3.97, -2.29, 10.04], [-11.84, 0.0, 11.48], [-0.01, -0.0, 11.48], [-1.97, -1.14, 13.8], [-3.95, -4.56, 13.8], [-3.95, -2.28, 16.16], [-9.87, 1.14, 16.16], [-5.92, -3.42, 17.6], [-11.85, -0.0, 17.6], [-1.97, -1.14, 19.04], [-3.95, -4.56, 19.04], [-9.87, 1.14, 21.4], [-3.95, -2.28, 21.4], [-2.0, -3.41, 23.64], [-5.93, -3.41, 23.65], [-3.96, -4.54, 25.09], [-1.99, -1.11, 25.16], [-9.91, 1.11, 26.46], [-3.96, -2.28, 26.6], [-3.93, -4.66, 28.87], [-1.84, 0.61, 49.5], [-8.45, 2.73, 48.19], [-3.14, -0.04, 47.76], [-8.28, -13.05, 47.76], [-7.32, -11.03, 47.36], [-1.68, -0.03, 46.02], [-10.73, -10.13, 44.41], [-7.46, -11.41, 43.14], [-6.5, -9.41, 42.66], [-9.26, -10.12, 42.67], [-1.59, -0.59, 42.19], [-10.56, -10.77, 40.92], [-7.27, -11.85, 39.28], [-1.63, -0.83, 38.01], [-8.57, -12.51, 37.53], [-3.43, 0.47, 37.54], [-10.37, -11.21, 37.06], [-16.97, -9.08, 35.79], [-1.44, -1.45, 34.15], [-10.57, -11.54, 32.95], [-9.57, -9.54, 32.57], [-6.83, -8.9, 32.45], [-16.92, -9.59, 31.92], [-8.17, -9.64, 30.76], [-12.89, -2.12, 49.5], [-9.63, -3.42, 48.19], [-4.33, -6.2, 47.76], [-11.43, -2.11, 47.76], [-10.48, -0.09, 47.36], [-12.74, -2.76, 46.02], [-4.01, -2.6, 44.41], [-10.62, -0.47, 43.14], [-9.66, 1.53, 42.66], [-2.55, -2.59, 42.67], [-12.65, -3.33, 42.19], [-3.85, -3.25, 40.92], [-10.43, -0.91, 39.28], [-12.68, -3.56, 38.01], [-11.72, -1.56, 37.53], [-4.62, -5.69, 37.54], [-3.66, -3.69, 37.06], [-10.26, -1.56, 35.79], [-12.57, -4.14, 34.11], [-3.82, -4.05, 32.73], [-2.84, -2.01, 32.46], [-9.95, 2.05, 32.33], [-10.21, -2.02, 32.02], [-1.49, -1.95, 30.61], [-14.08, -8.28, 49.5], [-10.82, -9.58, 48.19], [-15.39, -8.93, 47.76], [-12.62, -8.26, 47.76], [-11.66, -6.24, 47.36], [-13.92, -8.92, 46.02], [-5.2, -8.76, 44.41], [-11.8, -6.62, 43.14], [-10.84, -4.62, 42.66], [-13.61, -5.33, 42.67], [-13.83, -9.48, 42.19], [-14.9, -5.99, 40.92], [-11.61, -7.07, 39.28], [-13.87, -9.72, 38.01], [-12.91, -7.72, 37.53], [-15.67, -8.43, 37.54], [-14.71, -6.42, 37.06], [-11.44, -7.71, 35.79], [-13.89, -10.27, 34.19], [-14.84, -6.79, 32.69], [-13.92, -4.73, 32.38], [-11.17, -4.08, 32.33], [-11.33, -8.16, 32.13], [-12.53, -4.63, 30.57], [-7.37, -0.76, 49.5], [-4.1, -2.06, 48.19], [-8.67, -1.41, 47.76], [-5.91, -0.74, 47.76], [-4.95, 1.28, 47.36], [-7.21, -1.39, 46.02], [-8.36, 2.18, 44.41], [-5.09, 0.9, 43.14], [-12.03, -10.78, 42.66], [-6.89, 2.19, 42.67], [-7.12, -1.96, 42.19], [-8.19, 1.54, 40.92], [-4.9, 0.46, 39.28], [-7.16, -2.19, 38.01], [-6.2, -0.19, 37.53], [-8.96, -0.9, 37.54], [-8.0, 1.1, 37.06], [-4.73, -0.19, 35.79], [-7.12, -2.8, 34.16], [-8.1, 0.72, 32.48], [-15.07, -10.86, 32.36], [-12.32, -10.16, 32.55], [-4.65, -0.64, 32.19], [-13.53, -10.65, 30.67], [-8.55, -6.91, 49.5], [-5.29, -8.21, 48.19], [-9.86, -7.56, 47.76], [-7.09, -6.89, 47.76], [-6.13, -4.87, 47.36], [-8.4, -7.55, 46.02], [-9.54, -3.97, 44.41], [-6.27, -5.25, 43.14], [-5.31, -3.26, 42.66], [-8.08, -3.96, 42.67], [-8.3, -8.12, 42.19], [-9.38, -4.62, 40.92], [-6.08, -5.7, 39.28], [-8.34, -8.35, 38.01], [-7.38, -6.35, 37.53], [-10.15, -7.06, 37.54], [-9.19, -5.06, 37.06], [-5.92, -6.35, 35.79], [-8.2, -8.87, 34.24], [-9.32, -5.42, 32.47], [-8.37, -3.35, 32.36], [-5.63, -2.68, 32.47], [-5.9, -6.85, 32.0], [-6.89, -3.17, 30.62]], "relaxed_positions_A": [[-7.92, -6.85, 6.5], [-9.88, -7.98, 8.58], [-7.9, -4.56, 8.57], [-5.92, -5.69, 10.01], [-9.9, -5.71, 10.04], [-7.89, -6.84, 11.48], [-5.93, -3.42, 11.48], [-7.9, -4.56, 13.8], [-9.87, -7.98, 13.8], [-9.87, -5.7, 16.16], [-5.92, -5.7, 16.16], [-11.85, -6.84, 17.6], [-7.9, -6.84, 17.6], [-7.9, -4.56, 19.04], [-9.87, -7.98, 19.04], [-5.92, -5.7, 21.4], [-9.87, -5.7, 21.4], [-7.9, -6.85, 23.79], [-11.82, -6.85, 23.77], [-9.88, -8.01, 25.3], [-7.9, -4.55, 25.19], [-5.91, -5.67, 26.63], [-9.88, -5.66, 26.65], [-7.95, -6.77, 28.78], [-13.84, -10.27, 6.5], [-7.91, 2.28, 8.58], [-13.82, -7.98, 8.57], [-11.84, -9.11, 10.01], [-15.82, -9.13, 10.04], [-13.82, -10.25, 11.48], [-11.86, -6.84, 11.48], [-13.82, -7.98, 13.8], [-7.9, 2.28, 13.8], [-15.79, -9.12, 16.16], [-11.85, -9.12, 16.16], [-17.77, -10.26, 17.6], [-13.82, -10.26, 17.6], [-13.82, -7.98, 19.04], [-7.9, 2.28, 19.04], [-11.85, -9.12, 21.4], [-15.79, -9.12, 21.4], [-13.8, -10.26, 23.74], [-7.91, -13.66, 23.73], [-7.91, 2.27, 25.1], [-13.78, -8.0, 25.23], [-11.86, -9.12, 26.69], [-15.79, -9.2, 26.62], [-8.19, 2.03, 28.77], [-3.97, -0.01, 6.5], [-5.93, -1.14, 8.58], [-11.85, -11.4, 8.57], [-9.86, -12.53, 10.01], [-5.95, 1.13, 10.04], [-3.95, 0.0, 11.48], [-9.88, -10.26, 11.48], [-11.85, -11.4, 13.8], [-5.92, -1.14, 13.8], [-5.92, 1.14, 16.16], [-9.87, -12.54, 16.16], [-7.9, 0.0, 17.6], [-3.95, 0.0, 17.6], [-11.85, -11.4, 19.04], [-5.92, -1.14, 19.04], [-9.87, -12.54, 21.4], [-5.92, 1.14, 21.4], [-3.97, 0.02, 23.76], [-7.89, -0.02, 23.71], [-5.93, -1.13, 25.22], [-11.83, -11.36, 25.25], [-9.85, -12.54, 26.62], [-5.97, 1.16, 26.62], [-3.92, 0.16, 28.76], [-9.89, -3.43, 6.5], [-11.86, -4.56, 8.58], [-9.87, -1.14, 8.57], [-7.89, -2.28, 10.01], [-11.87, -2.29, 10.04], [-9.87, -3.42, 11.48], [-7.91, -0.0, 11.48], [-9.87, -1.14, 13.8], [-11.85, -4.56, 13.8], [-11.85, -2.28, 16.16], [-7.9, -2.28, 16.16], [-13.82, -3.42, 17.6], [-9.87, -3.42, 17.6], [-9.87, -1.14, 19.04], [-11.85, -4.56, 19.04], [-7.9, -2.28, 21.4], [-11.85, -2.28, 21.4], [-9.88, -3.43, 23.73], [-3.96, -6.84, 23.74], [-11.87, -4.57, 25.2], [-9.87, -1.13, 25.16], [-7.9, -2.26, 26.6], [-11.88, -2.25, 26.57], [-9.89, -3.22, 28.67], [-5.94, -10.27, 6.5], [-7.91, -11.4, 8.58], [-5.92, -7.98, 8.57], [-13.81, -5.69, 10.01], [-7.92, -9.13, 10.04], [-15.79, -6.84, 11.48], [-3.96, -6.84, 11.48], [-5.92, -7.98, 13.8], [-7.9, -11.4, 13.8], [-7.9, -9.12, 16.16], [-13.82, -5.7, 16.16], [-9.87, -10.26, 17.6], [-5.92, -10.26, 17.6], [-5.92, -7.98, 19.04], [-7.9, -11.4, 19.04], [-13.82, -5.7, 21.4], [-7.9, -9.12, 21.4], [-15.79, -6.85, 23.78], [-9.85, -10.24, 23.79], [-7.89, -11.4, 25.26], [-5.91, -7.99, 25.24], [-13.79, -5.67, 26.63], [-7.84, -9.14, 26.72], [-15.13, -7.25, 28.89], [-2.0, -3.43, 6.5], [-3.96, -4.56, 8.58], [-1.98, -1.14, 8.57], [-9.86, 1.14, 10.01], [-3.97, -2.29, 10.04], [-11.84, 0.0, 11.48], [-0.01, -0.0, 11.48], [-1.97, -1.14, 13.8], [-3.95, -4.56, 13.8], [-3.95, -2.28, 16.16], [-9.87, 1.14, 16.16], [-5.92, -3.42, 17.6], [-11.85, 0.0, 17.6], [-1.97, -1.14, 19.04], [-3.95, -4.56, 19.04], [-9.87, 1.14, 21.4], [-3.95, -2.28, 21.4], [-1.99, -3.41, 23.71], [-5.94, -3.4, 23.74], [-3.96, -4.54, 25.13], [-1.99, -1.12, 25.2], [-9.91, 1.11, 26.53], [-3.96, -2.29, 26.65], [-3.9, -4.66, 28.88], [-1.84, 0.63, 49.44], [-8.45, 2.75, 48.13], [-3.15, -0.02, 47.7], [-8.28, -13.03, 47.7], [-7.32, -11.01, 47.3], [-1.69, -0.01, 45.96], [-10.73, -10.11, 44.35], [-7.46, -11.39, 43.08], [-6.5, -9.39, 42.6], [-9.27, -10.1, 42.6], [-1.59, -0.58, 42.13], [-10.56, -10.76, 40.86], [-7.27, -11.84, 39.22], [-1.63, -0.81, 37.95], [-8.57, -12.49, 37.47], [-3.44, 0.48, 37.48], [-10.38, -11.19, 37.0], [-16.98, -9.07, 35.73], [-1.44, -1.43, 34.12], [-10.56, -11.54, 32.93], [-9.57, -9.53, 32.52], [-6.83, -8.91, 32.39], [-16.91, -9.58, 31.9], [-8.19, -9.62, 30.7], [-12.9, -2.11, 49.44], [-9.64, -3.41, 48.13], [-4.33, -6.18, 47.7], [-11.44, -2.09, 47.7], [-10.48, -0.07, 47.3], [-12.74, -2.74, 45.96], [-4.02, -2.59, 44.35], [-10.62, -0.45, 43.08], [-9.66, 1.55, 42.6], [-2.55, -2.58, 42.6], [-12.65, -3.31, 42.13], [-3.85, -3.23, 40.86], [-10.43, -0.89, 39.22], [-12.69, -3.54, 37.95], [-11.73, -1.55, 37.47], [-4.62, -5.67, 37.48], [-3.66, -3.67, 37.0], [-10.26, -1.54, 35.73], [-12.59, -4.14, 34.08], [-3.82, -4.05, 32.73], [-2.83, -2.02, 32.42], [-9.95, 2.05, 32.29], [-10.23, -2.02, 32.02], [-1.47, -1.98, 30.58], [-14.08, -8.26, 49.44], [-10.82, -9.56, 48.13], [-15.39, -8.92, 47.7], [-12.62, -8.24, 47.7], [-11.66, -6.22, 47.3], [-13.93, -8.9, 45.96], [-5.2, -8.74, 44.35], [-11.81, -6.61, 43.08], [-10.85, -4.61, 42.6], [-13.61, -5.31, 42.6], [-13.84, -9.47, 42.13], [-14.91, -5.97, 40.86], [-11.61, -7.05, 39.22], [-13.87, -9.7, 37.95], [-12.91, -7.7, 37.47], [-15.68, -8.41, 37.48], [-14.72, -6.41, 37.0], [-11.45, -7.7, 35.73], [-13.87, -10.26, 34.17], [-14.85, -6.8, 32.68], [-13.92, -4.75, 32.33], [-11.17, -4.09, 32.3], [-11.34, -8.16, 32.12], [-12.5, -4.69, 30.53], [-7.37, -0.74, 49.44], [-4.11, -2.04, 48.13], [-8.68, -1.39, 47.7], [-5.91, -0.72, 47.7], [-4.95, 1.3, 47.3], [-7.22, -1.38, 45.96], [-8.36, 2.2, 44.35], [-5.09, 0.92, 43.08], [-12.03, -10.76, 42.6], [-6.9, 2.21, 42.6], [-7.12, -1.94, 42.13], [-8.19, 1.55, 40.86], [-4.9, 0.47, 39.22], [-7.16, -2.18, 37.95], [-6.2, -0.18, 37.47], [-8.97, -0.89, 37.48], [-8.01, 1.12, 37.0], [-4.73, -0.17, 35.73], [-7.12, -2.77, 34.14], [-8.09, 0.73, 32.52], [-15.06, -10.86, 32.33], [-12.32, -10.17, 32.51], [-4.65, -0.64, 32.16], [-13.53, -10.67, 30.65], [-8.55, -6.89, 49.44], [-5.29, -8.19, 48.13], [-9.86, -7.55, 47.7], [-7.09, -6.88, 47.7], [-6.14, -4.86, 47.3], [-8.4, -7.53, 45.96], [-9.55, -3.96, 44.35], [-6.28, -5.24, 43.08], [-5.32, -3.24, 42.6], [-8.08, -3.95, 42.6], [-8.31, -8.1, 42.13], [-9.38, -4.6, 40.86], [-6.09, -5.68, 39.22], [-8.35, -8.33, 37.95], [-7.39, -6.33, 37.47], [-10.15, -7.04, 37.48], [-9.19, -5.04, 37.0], [-5.92, -6.33, 35.73], [-8.19, -8.88, 34.21], [-9.31, -5.41, 32.53], [-8.38, -3.34, 32.34], [-5.63, -2.68, 32.43], [-5.89, -6.86, 31.96], [-6.91, -3.16, 30.59]], "largest_force_eV_per_A": 0.027}, "notes_on_the_results": {"warnings": ["Alone, the slab of RbLuS₂ has states deep in its gap, as a face that isn't fully reconstructed does. Its bare levels, the dipole and the work may therefore be far from a real surface's, and so may the line-up where the crystals hardly bond.", "In r²SCAN's narrower gaps the two crystals' bands overlap, so charge that passes between them may make the offsets too small.", "The joined cell has rearranged, moving an atom of Rb in RbLuS₂ by 2.7 Å, and another search could end elsewhere.", "Alone, the slab of RbLuS₂ has rearranged, moving an atom of Rb by 2.4 Å, much as in the joined cell. Its bare levels are that slab's, and the work is measured against it."]}, "run_times": ["structure search with the learned potential PET-MAD and D3 (264 atoms): 588 s on 16 vCPUs (AMD EPYC).", "r²SCAN+rVV10 potentials and edges of a bulk crystal in our DFT code (4 atoms): 9 s on 16 vCPUs (AMD EPYC).", "HSE06 band edges of a bulk crystal in our DFT code (4 atoms): 22 s on 16 vCPUs (AMD EPYC).", "r²SCAN+rVV10 potentials and edges of a bulk crystal in our DFT code (6 atoms): 6 s on 16 vCPUs (AMD EPYC).", "HSE06 band edges of a bulk crystal in our DFT code (6 atoms): 11 s on 16 vCPUs (AMD EPYC).", "r²SCAN+rVV10 relaxation of a slab in our DFT code (264 atoms): 3,532 s on 60 vCPUs (AMD EPYC).", "r²SCAN+rVV10 single point of a slab in our DFT code (264 atoms): 1,216 s on 60 vCPUs (AMD EPYC).", "r²SCAN+rVV10 relaxation of a slab in our DFT code (144 atoms): 777 s on 16 vCPUs (AMD EPYC).", "r²SCAN+rVV10 single point of a slab in our DFT code (144 atoms): 575 s on 16 vCPUs (Intel Xeon).", "r²SCAN+rVV10 relaxation of a slab in our DFT code (120 atoms): 278 s on 16 vCPUs (AMD EPYC).", "r²SCAN+rVV10 single point of a slab in our DFT code (120 atoms): 111 s on 16 vCPUs (AMD EPYC)."]}